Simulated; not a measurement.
{"film": "amorphous InGaZnO₄ of low density (5.53 g/cm³)", "defect": "two H in an oxygen vacancy", "series": "Pairs of H in oxygen vacancies in amorphous InGaZnO₄ of low density (5.53 g/cm³), from site to site", "method": "Plane-wave PAW DFT in our DFT code, at the one k-point (¼, ¼, ¼) and at the film's own fixed lattice. r²SCAN found the structures, with the middle of a smooth cutoff at 330 eV in the searches and then at 540 eV. HSE06, DD-PBE0 and HISS are single points at those structures, at 510 eV. DD-PBE0 has 1/ε∞ = 0.292 of exact exchange, by the film's calculated ε∞, and HISS is a double range-separated hybrid. An even number of electrons was relaxed without spin, and then tested for a lower magnetic state in r²SCAN, but in the hybrids only at saddles with a narrow gap. \"HSE06, relaxed\" is no single point, but has each structure converged again in HSE06. At each charge DFT relaxed starting structures about the site, and for a full shell that stayed there a learned potential proposed more. The lowest form at the site was taken, which needn't be the lowest in the cell. Where hops were searched, it then settled, step by step, into any lower minimum that it reaches with its electrons kept, either over less than 0.2 eV or, if that minimum is no hop away, by a way no higher than its lowest hop. Values are for the settled form unless they say otherwise. At charge 0 only forms with both H on metals were searched, and others may lie lower. At +2, which was searched less widely, the pair is H₂, or one H on metal with a hydroxyl near it. A hop moves an O or H by over 1.5 Å to another site, or changes what an H is bonded to. It keeps any trapped electrons at every minimum and saddle on its way, and in r²SCAN has a barrier back of at least 0.15 eV. Its barrier is r²SCAN's highest saddle over the start, with no zero-point energy or correction for images. Where it has several, those within 0.1 eV of that one were tested too, and some lower ones, as where its prefactor is large. Its rate adds the waiting time over any of them that lengthens the wait by a quarter or more in some method. An untested one may still be the slowest. A rate is along that one way, and counts no time in any minimum but the start. A hop's end may fall further. A single hop may be undone, so these aren't the activation energies of diffusion. Climbing-image nudged elastic bands (NEBs) ran towards the likeliest neighbouring minima. A saddle was sought at each hump, and any that converged was relaxed down both sides, until saddles, or NEBs with no hump, joined the two ends, or a few rounds had run. The lowest hops found are given, with each sort of end in turn. Rates are from harmonic transition-state theory with quantum modes and no thermal expansion, times Skodje and Truhlar's tunnelling factor for a parabolic barrier. A prefactor is one saddle's rate divided by exp(−barrier/kT), so it includes the zero-point energy, which the barrier leaves out. Every method's rate has r²SCAN's prefactor, in which any other mode within 15 cm⁻¹ of zero counts as 15. The modes are the whole cell's, at the lower cutoff. Structures and charges are r²SCAN's. In, Ga and Zn count as bonded to O within 2.65, 2.35 and 2.5 Å, and to H within 2.45, 2.2 and 2.25. A bond to O is broken or made if it passes that by 0.15 Å on both sides. Coordinates are in Å from the O, the vacant site, the H or the middle of two H.", "film's_making": "The film is modelled by 8 cubic, periodic and stoichiometric cells of 168 atoms, with no surface and no hydrogen of their own. A learned potential cooled each from a melt, at 10 K/ps from 1,900 to 700 K, in a swollen box that it then released, which left it less dense, with wider voids. r²SCAN relaxed the cells to zero pressure, though a cube keeps a shear stress of about 1 GPa, and aged them: it put a vacancy (neutral, and +2) or a proton at each O, or a hydride beside each metal atom, relaxed, undid that and relaxed again, and kept any form that was over 0.04 eV lower with no O–O or metal–metal bond. A wider search can still find lower ones. A sputtered or ALD film isn't made so, and its structure may differ.", "known_errors": "At 34 sites r²SCAN's search was repeated with twice the effort and another seed. Of their 50 lowest barriers, 37 stayed within 0.05 eV. The rest moved by a median of 24%, and three several-fold, mostly as the defect began in another form. At the full cutoff and with opposite finite differences, 12 hops' r²SCAN prefactors moved by 0.08 of a decade (root mean square; 20%), but the harmonic approximation itself wasn't tested. Converged again in cells eight times as large, in r²SCAN at the lower cutoff, 61 barriers moved by 0.10 eV (root mean square; 12% of their mean), and most where the defect rearranges the film widely. Nine more had saddles whose filled level lay over r²SCAN's conduction edge or within 0.3 eV of it, and at least four of those ionised. Even with their electrons kept at the defect, the nine fell by 25% on average (17% in HSE06 at those structures), and two by over 75%. At the same structures, 31 r²SCAN barriers differed in VASP by 0.05 eV (root mean square; 6%). Against the RPA at the same structures, 36 barriers of defects with H were on average 12% lower in r²SCAN, and 7 to 8% in HSE06 and DD-PBE0, while HISS's scattered by 12%. For 24 of bare vacancies, the root mean square difference was 5% in HSE06 and DD-PBE0, 10% in r²SCAN and 14% in HISS.", "lab_check": "We found no measured barrier or rate that is known to be this defect's, so these values are unchecked. Models of films' anneals and transistors' drift that were built on like calculations have missed their tests against measurements.", "cell": {"atoms": "In24 Ga24 Zn24 O96", "side_Å": 13.14, "film's_density_g/cm³": 5.53}, "site": "cell 7, site 136 (InGaZn), an O that was chosen at random, apart from its cell's others", "charges": [{"charge": "0", "start": {"vacant_O_site_in_the_perfect_film": {"its_metals_(and_how_many_O_each_has)": "Ga at 1.86 Å (4 O), Zn at 1.96 Å (4 O), In at 2.11 Å (5 O)", "Bader_charge_e": -1.29, "electron's_potential_energy_over_the_mean_at_O_eV": -0.02}, "hydrogen_is": "two H on metals", "hydrogen": [{"nearest_O_Å": 2.731, "its_metals": "Zn at 1.63 Å (3 O), In at 1.89 Å (4 O)", "other_H_Å": 2.898, "Bader_charge_e": -0.44}, {"nearest_O_Å": 2.416, "its_metals": "In at 1.69 Å (4 O)", "other_H_Å": 2.898, "Bader_charge_e": -0.3}]}, "search": "121 relaxations at neighbouring places, 53 NEBs and 56 saddles", "ionising": "It can give electrons to the conduction band, as it becomes one H on metal and a hydroxyl. In r²SCAN the lowest such way found has its top 2.02 eV over the start. That is only an upper bound, and has no rate, since the band lies well over its true edge at this k-point.", "hops": [{"hop": "from two H on metals to one H on metal and a hydroxyl", "saddles_on_the_way": 1, "H_moves_Å": [0.1, 1.98], "film's_change": {"furthest_move": "In by 0.24 Å"}, "saddle": {"its_unstable_mode_moves_most": "H", "hydrogen": [{"nearest_O_Å": 2.715, "its_metals": "Zn at 1.64 Å (3 O), In at 1.88 Å (4 O)", "other_H_Å": 2.895, "Bader_charge_e": -0.44}, {"nearest_O_Å": 1.524, "its_metals": "In at 1.81 Å (4 O)", "other_H_Å": 2.895, "Bader_charge_e": -0.02}], "atoms_within_3.5_Å_of_the_moving_H_xyz": "H 0.00 0.00 0.00; O 0.33 -1.04 1.07; In -1.25 1.14 -0.63; In 2.11 -1.33 -0.01; O -1.93 0.41 1.59; Zn -0.25 -0.12 2.72; In -0.89 -2.57 0.42; O 0.64 -2.32 -1.35; H 2.75 0.19 0.90; In -0.45 -1.39 -2.94; O -1.51 0.43 -3.02; O 1.70 1.94 -2.34", "imaginary_wavenumber_cm⁻¹": 898}, "end": {"hydrogen_is": "one H on metal and a hydroxyl", "hydrogen": [{"nearest_O_Å": 2.748, "its_metals": "Zn at 1.67 Å (3 O), In at 1.86 Å (4 O)", "other_H_Å": 2.912, "Bader_charge_e": -0.44}, {"nearest_O_Å": 0.985, "next_O_Å": 2.08, "between_those_O_Å": 2.65, "nearest_O's_metals": "Zn at 2.08 Å (5 O), In at 2.15 Å (5 O), In at 2.20 Å (4 O)", "other_H_Å": 2.912, "Bader_charge_e": 0.53}], "trapped_electrons": {"of_the_highest_filled_level": "In with 4 O has 32% (and gains 0.98 e)"}}, "end_over_the_start_eV": {"r²SCAN": -0.16, "HSE06": -0.16, "DD-PBE0": -0.11, "HISS": 0.06, "HSE06, relaxed": -0.14}, "barrier_eV": {"r²SCAN": 0.61, "HSE06": 0.69, "DD-PBE0": 0.74, "HISS": 0.89, "HSE06, relaxed": 0.71}, "barrier's_range_across_methods": {"eV": 0.28, "percent_of_their_mean": 38}, "zero-point_change_eV": -0.06, "rates": {"100 °C": {"prefactor_THz": 27.0, "log10_of_the_rate_per_second": {"r²SCAN": 5.2, "HSE06": 4.2, "DD-PBE0": 3.4, "HISS": 1.4, "HSE06, relaxed": 3.9}, "range_in_decades": 3.8, "H's_rate_over_D's": 2.3}, "250 °C": {"prefactor_THz": 14.0, "log10_of_the_rate_per_second": {"r²SCAN": 7.3, "HSE06": 6.5, "DD-PBE0": 6.0, "HISS": 4.6, "HSE06, relaxed": 6.3}, "range_in_decades": 2.7, "H's_rate_over_D's": 1.8}, "400 °C": {"prefactor_THz": 11.0, "log10_of_the_rate_per_second": {"r²SCAN": 8.4, "HSE06": 7.9, "DD-PBE0": 7.5, "HISS": 6.4, "HSE06, relaxed": 7.7}, "range_in_decades": 2.1, "H's_rate_over_D's": 1.6}}}, {"hop": "from two H on metals to H₂", "saddles_on_the_way": 3, "H_moves_Å": [1.12, 1.72], "film's_change": {"furthest_move": "Zn by 0.95 Å", "move_over_0.5_Å": "1 Zn", "bonds_made": "1 Zn–O"}, "saddle": {"its_unstable_mode_moves_most": "H", "hydrogen": [{"nearest_O_Å": 2.705, "its_metals": "Zn at 1.72 Å (3 O)", "other_H_Å": 1.045, "Bader_charge_e": -0.29}, {"nearest_O_Å": 2.691, "its_metals": "In at 1.90 Å (3 O)", "other_H_Å": 1.045, "Bader_charge_e": -0.04}], "atoms_within_3.5_Å_of_the_moving_H_xyz": "H 0.00 0.00 0.00; H 0.71 0.40 0.66; In -1.76 -0.38 -0.62; Zn 0.83 1.19 2.18; O 1.13 0.55 -2.38; O -0.15 -2.62 1.13; Ga 1.82 1.88 -1.32; O -2.51 1.60 0.15; O 0.64 2.92 -0.32; O -2.45 -1.11 1.46; In 1.37 -2.90 -0.17; Zn -0.79 -1.60 2.67; O -0.70 0.43 3.11; Zn -1.34 3.08 -0.44", "imaginary_wavenumber_cm⁻¹": 391}, "end": {"hydrogen_is": "H₂", "hydrogen": [{"nearest_O_Å": 2.442, "other_H_Å": 0.753, "Bader_charge_e": -0.04}, {"nearest_O_Å": 2.715, "other_H_Å": 0.753, "Bader_charge_e": 0.0}], "trapped_electrons": {"of_the_highest_filled_level": "In with 3 O has 35% (and gains 0.96 e)"}}, "end_over_the_start_eV": {"r²SCAN": 0.56, "HSE06": 0.62, "DD-PBE0": 0.67, "HISS": 0.79, "HSE06, relaxed": 0.63}, "barrier_eV": {"r²SCAN": 0.96, "HSE06": 1.04, "DD-PBE0": 1.09, "HISS": 1.16, "HSE06, relaxed": 1.06}, "barrier's_range_across_methods": {"eV": 0.19, "percent_of_their_mean": 18}, "zero-point_change_eV": -0.05, "rates": {"100 °C": {"prefactor_THz": 15.0, "log10_of_the_rate_per_second": {"r²SCAN": 0.2, "HSE06": -0.9, "DD-PBE0": -1.5, "HISS": -2.5, "HSE06, relaxed": -1.2}, "range_in_decades": 2.6, "H's_rate_over_D's": 2.1}, "250 °C": {"prefactor_THz": 9.3, "log10_of_the_rate_per_second": {"r²SCAN": 3.7, "HSE06": 2.9, "DD-PBE0": 2.5, "HISS": 1.8, "HSE06, relaxed": 2.7}, "range_in_decades": 1.9, "H's_rate_over_D's": 1.7}, "400 °C": {"prefactor_THz": 7.2, "log10_of_the_rate_per_second": {"r²SCAN": 5.6, "HSE06": 5.1, "DD-PBE0": 4.7, "HISS": 4.2, "HSE06, relaxed": 4.9}, "range_in_decades": 1.5, "H's_rate_over_D's": 1.5}}, "notes": ["At the end, in r²SCAN, the highest filled level lies over the conduction edge or within 0.3 eV of it, so in a larger cell the band may take its electrons."]}, {"hop": "H moves among the metals", "saddles_on_the_way": 5, "H_moves_Å": [3.54, 0.77], "film's_change": {"furthest_move": "O by 1.35 Å", "move_over_0.5_Å": "4 O, 1 In and 1 Zn", "bonds_broken": "1 In–O, 1 Ga–O and 2 Zn–O", "bonds_made": "2 In–O and 1 Zn–O"}, "saddle": {"its_unstable_mode_moves_most": "H", "hydrogen": [{"nearest_O_Å": 2.313, "its_metals": "Ga at 1.73 Å (4 O), Zn at 2.04 Å (4 O)", "other_H_Å": 3.113, "Bader_charge_e": -0.48}, {"nearest_O_Å": 2.593, "its_metals": "In at 1.73 Å (4 O)", "other_H_Å": 3.113, "Bader_charge_e": -0.35}], "atoms_within_3.5_Å_of_the_moving_H_xyz": "H 0.00 0.00 0.00; Ga -0.65 1.60 0.01; Zn 1.43 -1.44 0.14; Zn -1.48 -0.74 1.54; Ga -0.47 -0.23 -2.22; O 1.11 -0.99 -1.77; O -0.78 1.02 1.94; O -1.73 0.85 -1.36; O 0.35 -1.49 1.85; O 0.93 2.48 -0.59; Zn 1.00 0.31 2.58; H -2.28 -1.89 -0.96; O 3.17 -0.18 0.07", "imaginary_wavenumber_cm⁻¹": 174}, "end": {"hydrogen_is": "two H on metals", "hydrogen": [{"nearest_O_Å": 2.523, "its_metals": "Zn at 1.56 Å (3 O), Zn at 1.80 Å (3 O)", "other_H_Å": 5.402, "Bader_charge_e": -0.38}, {"nearest_O_Å": 2.417, "its_metals": "In at 1.71 Å (4 O)", "other_H_Å": 5.402, "Bader_charge_e": -0.32}]}, "end_over_the_start_eV": {"r²SCAN": 0.69, "HSE06": 0.66, "DD-PBE0": 0.62, "HISS": 0.53, "HSE06, relaxed": 0.67}, "barrier_eV": {"r²SCAN": 1.69, "HSE06": 1.63, "DD-PBE0": 1.6, "HISS": 1.62, "HSE06, relaxed": 1.66}, "barrier's_range_across_methods": {"eV": 0.08, "percent_of_their_mean": 5}, "zero-point_change_eV": 0.03, "other_saddles_that_slow_it": [{"over_r²SCAN's_highest_eV": {"r²SCAN": -0.02, "HSE06": -0.02, "DD-PBE0": -0.04, "HISS": -0.08}, "imaginary_wavenumber_cm⁻¹": 144, "zero-point_change_eV": 0.06, "prefactor_THz": {"100 °C": 0.11, "250 °C": 0.15, "400 °C": 0.16}}], "rates": {"100 °C": {"prefactor_THz": 0.44, "log10_of_the_rate_per_second": {"r²SCAN": -11.6, "HSE06": -10.9, "DD-PBE0": -10.4, "HISS": -10.4, "HSE06, relaxed": -11.2}, "range_in_decades": 1.2, "H's_rate_over_D's": 1.1}, "250 °C": {"prefactor_THz": 0.47, "log10_of_the_rate_per_second": {"r²SCAN": -5.1, "HSE06": -4.5, "DD-PBE0": -4.2, "HISS": -4.1, "HSE06, relaxed": -4.8}, "range_in_decades": 0.9, "H's_rate_over_D's": 1.1}, "400 °C": {"prefactor_THz": 0.47, "log10_of_the_rate_per_second": {"r²SCAN": -1.4, "HSE06": -1.0, "DD-PBE0": -0.7, "HISS": -0.7, "HSE06, relaxed": -1.2}, "range_in_decades": 0.7, "H's_rate_over_D's": 1.1}}, "notes": ["Its rates, and H's over D's (in r²SCAN), count the other saddle given too, while the barrier and the prefactor beside them are those of r²SCAN's highest alone. A height over it is from single points at both saddles, as the search left them, with spin tested only at a narrow gap. Relaxed HSE06 takes HSE06's."]}], "notes": ["It also shifts to and from a neighbouring place, over less than 0.2 eV and with too low a barrier back to count as a hop."]}], "note_on_the_runs": "A run of rough relaxations has up to four, with the time of all and the steps of the longest.", "run_times": ["rough r²SCAN relaxations of a search, in our DFT code, 32 runs (169 atoms): 241 to 848 s each on 8 vCPUs (AMD EPYC, Intel Xeon).", "rough r²SCAN bands, with their saddles and descents, in our DFT code, 53 runs (169 atoms): 110 to 2,875 s each on 8 vCPUs (AMD EPYC).", "r²SCAN saddle search and single point, in our DFT code, 4 runs (169 atoms): 293 to 425 s each on 8 vCPUs (AMD EPYC).", "single points in HSE06, DD-PBE0, HISS, with the search for lower states, in our DFT code, 6 runs (169 atoms): 43 to 127 s each on one H200.", "HSE06 saddle search and single point, in our DFT code, 3 runs (169 atoms): 29 to 33 s each on one H200.", "r²SCAN relaxation and single point, in our DFT code, 3 runs (169 atoms): 223 to 274 s each on 8 vCPUs (AMD EPYC).", "HSE06 relaxation and single point, in our DFT code, 3 runs (169 atoms): 21 to 31 s each on one H200.", "the whole cell's rough r²SCAN force constants, by finite differences, in our DFT code, 4 runs (169 atoms): 181 to 202 s each on one H200.", "the whole cell's rough r²SCAN force constants, by finite differences, in our DFT code (169 atoms): 181 s on one H100.", "single points in r²SCAN, HSE06, DD-PBE0, HISS, with the search for lower states, in our DFT code, 2 runs (169 atoms): 58 to 60 s each on one H100."]}